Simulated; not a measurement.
{"property": "binding of a point defect to a dislocation", "host": "Cu", "host_structure": "fcc", "dislocation": "1/2⟨110⟩ edge dislocation", "burgers_vector": "1/2⟨110⟩, 2.52 Å long", "line": "⟨112⟩", "glide_plane": "{111}", "defect": "Cr in place of Cu", "series": ["Substitutes for Cu, and its vacancy, at the 1/2⟨110⟩ edge dislocation in Cu, by defect", "Cr in place of Cu at the dislocations of Cu, by dislocation", "Substitutional Cr at the 1/2⟨110⟩ edge dislocation in fcc elements, by host"], "definition": "The defect's energy in the perfect crystal less that at its best place found at the core, each over the same cell without it, so that a positive value means attraction. The defect is defined by the atoms added and removed, and may take any shape.", "cell": "A periodic cell of 744 atoms, 8.7 Å long along the line, has two straight dislocations of opposite sign. Each lies 22 Å from the nearest other, and the cell was strained to cancel its mean normal stresses across the line, which leaves shear stresses of up to 0.7 GPa. Like dislocations repeat every 39 Å on a glide plane, which makes a split or spread core narrower than a lone one. One dislocation takes the defect.", "method": "Plane-wave PAW DFT in our DFT code, at 0 K, with no vibrations or spin–orbit coupling. Every run has a cutoff of 330 eV (the middle of its fade, and below the program's default for many elements), with our DFT code's larger frozen core for Cu, and Gaussian smearing of 0.25 eV. PBEsol relaxed the structures, at its own lattice. The values in r²SCAN and RPBE are single points on those, scaled to each one's own volume. Each supercell's energy follows our DFT code's search for lower electronic states, magnetic ones included. The reference is a perfect supercell of 288 atoms with the same length along the line. Forces are under 0.02 eV/Å, with the atoms over 10 Å across the line from the defect held, on a 1×1×2 k-mesh that is shifted by a quarter step. Half-shifted meshes of 1×2×6 and 3×3×7 in the two cells, run from the same moments with no new search, change PBEsol's binding by -0.03 eV, which is added to each method's value. They also decide between places within 0.08 eV.", "search": "At the core the learned potential PET-OMat made 47 relaxations, from unlike sites and from random leaps. DFT relaxed 5 structures: the lowest of those and some sites picked for their strain or bonding. The perfect crystal was searched likewise, with 1 in DFT.", "known_errors": "This kind of calculation narrowly missed its check against measurements. r²SCAN gave 9 of 13 bindings within a factor of 1.5 (median error 18%), while H in Al, N in Fe, O in Ta and Ag in Al were 36 to 70% too weak. Differences between like cases had 13 of 16 signs right, but a median error of 53%, where 50% was allowed. That covers only the hosts Al, Fe, Ni, Cu, Ag, Ta and W. In a test with embedded-atom potentials, this cell bound a vacancy 16% more strongly in Al and 26% more strongly in Cu than a cell over twice as wide. In 5 DFT repeats, a line at least half as long again changed the binding by 0.015 eV (3%) on average. In 11 random cases, a search twice as wide and from another seed changed none by over 0.03 eV (3%). On nine bindings in Al, Cu, Mo and W, eight of them in smaller cells, r²SCAN in VASP differed by 0.012 eV (2%) on average, and by at most 0.035 eV (9%). On 27 in Al, Nb and Ta it differed by 0.029 eV (4%) on average, and most for Fe, whose moments differed too: by 0.12 eV (14%) in Ta, and by 0.23 eV in Nb, where our DFT code found no binding. In 58 tests of r²SCAN, PBEsol and RPBE on small cells, these settings gave forces within 0.5% of those at 600 eV with the default cores.", "binding_energy_eV": {"PBEsol": 0.13, "r²SCAN": 0.19, "RPBE": 0.12}, "agreement": "All find attraction. They span 0.07 eV, or 48% of their mean size.", "by_place": {"about": "PBEsol's binding at each unlike place that it relaxed, on the relaxations' mesh, plus the finer meshes' change of the best place's binding. So the other rows can be 0.1 eV off.", "columns": ["x from the core's middle (Å)", "y", "the clean site's volume (% over the crystal's)", "nearest atoms", "binding (eV)"], "rows": [[4.1, 1.3, 5.9, "13 Cu at 2.48–2.95 Å", 0.13], [2.8, 1.3, 5.2, "13 Cu at 2.48–3.09 Å", 0.12], [15.9, -0.4, 0.0, "12 Cu at 2.54–2.55 Å", 0.0, "between the dislocations"], [-4.8, -2.9, -2.6, "12 Cu at 2.47–2.56 Å", -0.09], [4.8, -0.8, -2.5, "11 Cu at 2.43–2.58 Å", -0.14]]}, "structures_in_PBEsol": {"about": "Of the main states. Atoms are given in Å from the guest, with z along the line, and at the core y normal to {111}. The crystal's nearest neighbours are 2.52 Å apart. A Löwdin charge depends on its basis, and suits only a comparison of the two places.", "clean_core": {"atoms_unlike_the_crystal's_by_common_neighbour_analysis_in_4.36_ang_of_line": {"bcc": 2, "hcp": 10, "other": 8}}, "at_the_core": {"ang_from_the_core's_middle": 4.3, "side": "away from the extra half-plane (stretched)", "clean_site's_Voronoi_volume_percent_over_the_crystal's": 5.9, "nearest_atoms": "13 Cu at 2.48–2.95 Å", "ang_off_its_site": 0.02, "host_atoms_that_moved_over_0.3_bonds": 0, "Lowdin_charge_e": 0.08, "moment_added_to_the_cell_muB": 3.5, "guest's_Hirshfeld_moment_muB": 3.07, "atoms": ["Cr 0.00 0.00 0.00", "Cu -0.48 -2.14 -1.16", "Cu 0.73 -2.12 1.13", "Cu 1.30 2.09 0.59", "Cu -1.39 2.04 0.63", "Cu 1.39 0.04 2.15", "Cu -1.36 0.00 -2.18", "Cu -0.04 2.05 -1.59", "Cu -1.40 0.01 2.24", "Cu 1.38 0.05 -2.26", "Cu 2.72 0.11 -0.09", "Cu -2.72 0.02 0.06", "Cu -1.65 -2.07 0.97", "Cu 1.91 -2.02 -1.00", "Cu -0.04 2.02 2.77", "Cu -2.70 2.01 -1.55", "Cu 2.60 2.12 -1.61", "Cu -2.86 -2.05 -1.25"]}, "in_the_perfect_crystal": {"nearest_atoms": "12 Cu at 2.54–2.55 Å", "ang_off_its_site": 0.0, "host_atoms_that_moved_over_0.3_bonds": 0, "Lowdin_charge_e": 0.04, "moment_added_to_the_cell_muB": 3.4, "guest's_Hirshfeld_moment_muB": 2.89, "atoms": ["Cr 0.00 0.00 0.00", "Cu 1.27 0.00 -2.20", "Cu -1.27 0.00 2.20", "Cu 1.27 0.00 2.20", "Cu -1.27 0.00 -2.20", "Cu 0.00 2.08 -1.47", "Cu 0.00 -2.08 1.47", "Cu 1.27 -2.08 -0.73", "Cu -1.27 2.08 0.73", "Cu -2.54 0.00 0.00", "Cu 2.54 0.00 0.00", "Cu 1.27 2.08 0.73", "Cu -1.27 -2.08 -0.73", "Cu 0.00 -2.06 -2.90", "Cu 0.00 2.06 2.90", "Cu -2.52 -2.05 1.45", "Cu 2.52 2.06 -1.45", "Cu 2.52 -2.05 1.45", "Cu -2.52 2.06 -1.45"]}}, "run_times": ["PBEsol relaxation of the host alone in the dipole's cell, with a search for lower electronic states, in our DFT code (744 atoms): 177 s on one H200.", "a search of a defect's sites and shapes, with the learned potential PET-OMat, 2 runs (288 to 744 atoms): 43 to 68 s each on 16 vCPUs (Intel Xeon).", "PBEsol relaxation of the defect in the dipole's cell, with a search for lower electronic states, in our DFT code, 4 runs (744 atoms): 143 to 150 s each on one H200.", "PBEsol relaxation of the defect in the dipole's cell, with a search for lower electronic states, in our DFT code (744 atoms): 153 s on one H100.", "PBEsol single point of the host alone in the dipole's cell, on a finer mesh, in our DFT code (744 atoms): 38 s on one H200.", "PBEsol single point of the defect in the dipole's cell, on a finer mesh, in our DFT code, 2 runs (744 atoms): 105 to 106 s each on one H200.", "r²SCAN single point of the defect in the dipole's cell, with a search for lower electronic states, in our DFT code (744 atoms): 130 s on one H200.", "r²SCAN single point of the host alone in the dipole's cell, with a search for lower electronic states, in our DFT code (744 atoms): 252 s on one H200.", "RPBE single point of the defect in the dipole's cell, with a search for lower electronic states, in our DFT code (744 atoms): 123 s on one H200.", "RPBE single point of the host alone in the dipole's cell, with a search for lower electronic states, in our DFT code (744 atoms): 149 s on one H200.", "PBEsol relaxation of the host alone in the perfect supercell, with a search for lower electronic states, in our DFT code (288 atoms): 675 s on 16 vCPUs (AMD EPYC).", "PBEsol relaxation of the defect in the perfect supercell, with a search for lower electronic states, in our DFT code (288 atoms): 712 s on 16 vCPUs (AMD EPYC).", "PBEsol single point of the host alone in the perfect supercell, on a finer mesh, in our DFT code (288 atoms): 26 s on one H200.", "PBEsol single point of the defect in the perfect supercell, on a finer mesh, in our DFT code (288 atoms): 58 s on one H200.", "r²SCAN single point of the defect in the perfect supercell, with a search for lower electronic states, in our DFT code (288 atoms): 545 s on 16 vCPUs (AMD EPYC).", "r²SCAN single point of the host alone in the perfect supercell, with a search for lower electronic states, in our DFT code (288 atoms): 1,146 s on 16 vCPUs (AMD EPYC).", "RPBE single point of the defect in the perfect supercell, with a search for lower electronic states, in our DFT code (288 atoms): 488 s on 16 vCPUs (AMD EPYC).", "RPBE single point of the host alone in the perfect supercell, with a search for lower electronic states, in our DFT code (288 atoms): 707 s on 16 vCPUs (AMD EPYC)."]}